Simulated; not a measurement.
{"formula": "Ba3Sr3Mo2N8", "space_group": "P2_12_12_1", "property": "orbital make-up of the electronic states", "method": {"name": "r²SCAN, with Löwdin's projections of the states", "program": "our DFT code", "known_error": "In our tests on 61 crystals, our DFT code and VASP agreed within 0.05 eV on a centre and 1 point on a share nine times in ten, but another choice of orbitals often changes a share by 10 to 60% of itself, and typically moves a centre by 0.1 eV, or by 0.3 for an early metal's d and 0.7 for a metal's p."}, "notes": ["Our DFT code projects the states on free atoms' orbitals, made orthogonal by Löwdin's method, and our own script averages over energy, so counts and shares are approximate.", "A shell's centre is the mean energy of the middle 80% of its filled states, over all its element's atoms, and its marks are the means around their 10% and 90% points. Its count includes its share of the bonds, so a formally empty shell has one too.", "What a shell has below the lowest energy that is counted, as in the 2s bands of N, O and F, is left out, so its count can be short.", "Energies are from the valence-band top, and states are counted down to −12 eV, or −17 for Ba 5p. A shell may have gaps between its marks, so its centre is a mean and needn't be a level. Weight in a distant band can pull a mark far out, and the centre too.", "The shares of the highest filled and the lowest empty state are means over any states that are degenerate with them. Those within 0.3 eV can differ, since a flatter band nearby can outweigh that state.", "The rest of the states lies in shells that aren't named, such as most elements' outer s, or in no orbital, as between the atoms. Most metals' empty p shells aren't projected on, so their neighbours' counts and shares take in part of that weight.", "The empty d shells of Ba and Sr are projected on for the shares, and not for the counts.", "The d shells of Ba and Sr are wide enough to take in part of the neighbours' states, so their weight in the filled states can be too high.", "These states are calculated without spin–orbit coupling, which would split Ba 5p.", "The remaining notes are on the crystal's structure and ground state.", "The gap in r²SCAN is typically 20 to 30% too narrow, by our tests."], "structure": {"cell": {"a": 9.938, "b": 10.598, "c": 11.959}, "sites": [["Ba", "4a", 0.0574, 0.0213, 0.3658], ["Ba", "4a", 0.0595, 0.5235, 0.6303], ["Ba", "4a", 0.1201, 0.7223, 0.8962], ["Sr", "4a", 0.1276, 0.2166, 0.111], ["Sr", "4a", 0.2178, 0.1261, 0.6464], ["Sr", "4a", 0.2178, 0.6256, 0.3552], ["Mo", "4a", 0.0496, 0.3481, 0.361], ["Mo", "4a", 0.0496, 0.8463, 0.6327], ["N", "4a", 0.0467, 0.9827, 0.0775], ["N", "4a", 0.0491, 0.4762, 0.9319], ["N", "4a", 0.068, 0.243, 0.7865], ["N", "4a", 0.0674, 0.7445, 0.2196], ["N", "4a", 0.1281, 0.2498, 0.4725], ["N", "4a", 0.1329, 0.7468, 0.525], ["N", "4a", 0.181, 0.4059, 0.262], ["N", "4a", 0.1801, 0.9081, 0.7312]], "relaxed_in": "r²SCAN", "starting_structure": "a guess, made by putting other elements into another crystal's structure, and relaxing or resizing it with learned potentials"}, "values": {"filled_shells": {"Ba 5p": {"electrons_per_atom": 5.9, "centre_eV": -11.9, "lower_mark_eV": -13.2, "upper_mark_eV": -10.8}, "Mo 4d": {"electrons_per_atom": 4.1, "centre_eV": -2.93, "lower_mark_eV": -5.9, "upper_mark_eV": -2.6}, "N 2p": {"electrons_per_atom": 4.4, "centre_eV": -1.43, "lower_mark_eV": -3.1, "upper_mark_eV": -0.2}}, "shares_within_0.3_eV_of_the_valence_band_top_percent": {"N 2p": 86, "Ba 5d": 5, "Sr 4d": 4, "Mo 4d": 1, "the rest": 4}, "shares_within_0.3_eV_of_the_conduction_band_bottom_percent": {"Ba 5d": 32, "Sr 4d": 23, "Mo 4d": 23, "N 2p": 11, "the rest": 11}, "shares_of_the_highest_filled_state_percent": {"N 2p": 90, "Ba 5d": 3, "Sr 4d": 3, "the rest": 4}, "shares_of_the_lowest_empty_state_percent": {"Ba 5d": 31, "Sr 4d": 27, "Mo 4d": 23, "N 2p": 10, "the rest": 9}}, "ground_state": {"method": "r²SCAN", "program": "our DFT code", "energy_above_hull_meV_per_atom": 0, "magnetic_order": "none"}, "notes_on_the_results": {"notes": ["The highest energy at which Ba 5p holds most of the states is −10.53 eV, and the next band begins 7.05 eV above that."]}, "run_times": {"this_property": ["Our DFT code, r²SCAN single point with density of states, 2 runs (64 atoms, 3×3×3 k-mesh, 180-point k-mesh for the density of states): 11 to 15 min each on 16 vCPUs (AMD EPYC).", "Of these, the runs added for the analysis of the shells (methods run: r²SCAN) used 3.9 vCPU-hours.", "Of these, the runs added for the analysis of the band edges (methods run: r²SCAN) used 2.9 vCPU-hours.", "A calculation may also rest on runs that weren't added for it."]}}